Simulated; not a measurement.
{"formula": "Zr4V3Mn5", "space_group": "Amm2", "property": "plasma frequency and Fermi velocity", "method": {"name": "r²SCAN", "program": "The DFT code and BoltzTraP2 26.3.1", "known_error": "In our tests on 28 metals, its plasma frequencies missed the measured ones by 13% in the median and were mostly too high, most of all in the magnets Fe and FeSn, at 1.7 and 2.6 times the measured."}, "notes": ["BoltzTraP2 interpolated the bands from 464 irreducible k-points. The sums over the Fermi surface are at 300 K, without spin–orbit coupling. The plasma frequency is Drude's, unscreened. All electrons are taken to have one mean free path λ, which isn't calculated. Correlations that make electrons heavier are left out.", "These are the figures of the magnetic order that is given, and can change much with that order.", "The remaining notes are on the crystal's structure and ground state.", "r²SCAN can give a metal moments that are too large, or that the real one lacks, and can choose the wrong order."], "values": {"plasma_frequency_eV": 2.0, "rms_fermi_velocity_1e5_m_per_s": 1.91, "resistivity_times_mean_free_path_1e-16_ohm_m2": 26.2, "lowest_plasma_frequency_eV": 1.76, "highest_plasma_frequency_eV": 2.34, "resistivity_times_mean_free_path_along_best_axis_1e-16_ohm_m2": 20.4, "resistivity_times_mean_free_path_along_worst_axis_1e-16_ohm_m2": 32.8, "spin_polarisation_of_current_percent": 28}, "structure": {"cell": {"a": 8.156, "b": 5.346, "c": 9.081}, "sites": [["Zr", "4c", 0.1908, 0, 0], ["Zr", "4c", 0.3146, 0, 0.3327], ["V", "2a", 0, 0, 0.4965], ["V", "4c", 0.2536, 0, 0.6679], ["Mn", "2b", 0.5, 0, 0.8359], ["Mn", "4d", 0, 0.247, 0.2516], ["Mn", "4e", 0.5, 0.247, 0.0828]], "relaxed_in": "r²SCAN", "starting_structure": "a guess, made by putting other elements into another crystal's structure, and relaxing or resizing it with learned potentials"}, "ground_state": {"method": "r²SCAN", "program": "dft", "energy_above_hull_meV_per_atom": 19, "magnetic_order": "ferrimagnetic"}, "notes_on_the_results": {"notes": ["The plasma frequency is 2.34 eV along b, 1.85 along a and 1.76 along c, with a root mean square of 2.00.", "The resistivity times λ is 20.4 × 10⁻¹⁶ Ω m² along b, 28.4 along a and 32.8 along c, with a harmonic mean of 26.2.", "The mean plasma frequency is 1.60 eV for the majority spin and 1.20 eV for the minority spin, which add in squares. In these sums the two spins have 0.30 and 0.39 states per eV and atom, with root-mean-square velocities of 2.33 and 1.52 × 10⁵ m/s. With one relaxation time, the current's spin polarisation is 28%, in favour of the majority spin."]}, "run_times": {"this_property": ["r²SCAN single point with band energies, 5 runs (12 atoms, 480 k-points, spin-polarised): from 45 s (bands at 78 k-points) to 1.9 min (bands at 464 k-points) on 16 vCPUs (AMD EPYC), summing to 6.7 min.", "BoltzTraP2, band interpolation and Boltzmann transport, 3 runs (12 atoms, 19 bands): from 6 s (78 irreducible k-points) to 8 s (464 irreducible k-points) on 4 vCPUs (AMD EPYC), summing to 21 s.", "Together these used 1.8 vCPU-hours."]}}